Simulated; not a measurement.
{"series": "Adsorption of H2S on hydroxylated (0001) faces of semiconductors", "what_changes": "the compound", "about": "These values are gathered from the members' own records, and the series may have further members that aren't given here. A pair of members is compared in the methods that have both. The methods disagree on it if two put it in opposite orders, each by more than any stated margin, and it's otherwise too close to tell if one is within that margin. Signs are counted likewise. A percentage is null where the mean size is within the margin. Agreement between methods doesn't show that they're right.", "quantities": [{"quantity": "adsorption energy, in eV", "methods_and_checks": ["Plane-wave PAW DFT, with one adsorbate in a periodic slab's cell. A learned potential proposed the poses, r²SCAN+rVV10 relaxed the best, and the other functionals took its lowest structure, which they relaxed again on metals and left as it was elsewhere, so another form may be lower in them. Each value is for the lowest structure found in which the adsorbate stays whole, counted from the clean slab and the free adsorbate, and is negative for binding. A member that reacted in every start, or in effect in its lowest structure, is missing. Reactions weren't searched for and no barrier was calculated, so a member with no remark on a lower product may be only metastable too. Members can also differ in their cell, as each one's coverage shows, and unlike surfaces in their slab's thickness and in how fully they're ended."], "members": [{"member": "4H-SiC(0001), with one OH on each top Si atom", "note": "1.0 per nm²; hydrogen-bonded; its class is unchecked against measurements", "r²SCAN+rVV10": -0.23, "rev-vdW-DF2": -0.2, "RPBE-D3": -0.21, "HSE06-D3": -0.25, "ωB97M-V": -0.22}, {"member": "AlN(0001), with OH on three in four of the top Al atoms and H₂O on the rest", "note": "1.0 per nm²; hydrogen-bonded; counted from a metastable form of the clean slab; its class is unchecked against measurements", "r²SCAN+rVV10": -0.31, "rev-vdW-DF2": -0.3, "RPBE-D3": -0.28, "HSE06-D3": -0.35, "ωB97M-V": -0.26}, {"member": "GaN(0001), with OH on three in four of the top Ga atoms and H₂O on the rest", "note": "1.0 per nm²; hydrogen-bonded; counted from a metastable form of the clean slab; its class is unchecked against measurements", "r²SCAN+rVV10": -0.38, "rev-vdW-DF2": -0.36, "RPBE-D3": -0.36, "HSE06-D3": -0.41, "ωB97M-V": -0.29}], "agreement": {"margin": 0.05, "all methods": {"on_each_member's_sign": {"agree": 3, "disagree": 0}, "on_each_pair's_order": {"agree": 1, "disagree": 0, "too_close_to_tell": 2}}, "rev-vdW-DF2 against r²SCAN+rVV10": {"on_each_member's_sign": {"agree": 3, "disagree": 0}, "on_each_pair's_order": {"agree": 3, "disagree": 0}, "mean_difference": 0.02, "mean_absolute_difference_as_percent_of_the_mean_size": 6.5, "mean_absolute_difference_in_changes_between_members_as_percent_of_their_mean_size": 13.3}, "RPBE-D3 against r²SCAN+rVV10": {"on_each_member's_sign": {"agree": 3, "disagree": 0}, "on_each_pair's_order": {"agree": 3, "disagree": 0}, "mean_difference": 0.0233, "mean_absolute_difference_as_percent_of_the_mean_size": 7.6, "mean_absolute_difference_in_changes_between_members_as_percent_of_their_mean_size": 6.7}, "HSE06-D3 against r²SCAN+rVV10": {"on_each_member's_sign": {"agree": 3, "disagree": 0}, "on_each_pair's_order": {"agree": 3, "disagree": 0}, "mean_difference": -0.03, "mean_absolute_difference_as_percent_of_the_mean_size": 9.8, "mean_absolute_difference_in_changes_between_members_as_percent_of_their_mean_size": 13.3}, "ωB97M-V against r²SCAN+rVV10": {"on_each_member's_sign": {"agree": 3, "disagree": 0}, "on_each_pair's_order": {"agree": 1, "disagree": 0, "too_close_to_tell": 2}, "mean_difference": 0.05, "mean_absolute_difference_as_percent_of_the_mean_size": 16.3, "mean_absolute_difference_in_changes_between_members_as_percent_of_their_mean_size": 53.3}}}]}